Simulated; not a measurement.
{"film": "amorphous In–Ga–Zn oxide (In:Ga:Zn = 2:2:1)", "defect": "an added H₂ molecule", "series": "H₂ molecules in amorphous In–Ga–Zn oxide (In:Ga:Zn = 2:2:1), from site to site", "method": "Plane-wave PAW DFT in our DFT code, at the one k-point (¼, ¼, ¼) and at the film's own fixed lattice. r²SCAN found the structures, with the middle of a smooth cutoff at 330 eV in the searches and then at 540 eV. HSE06, DD-PBE0 and HISS are single points at those structures, at 510 eV. DD-PBE0 has 1/ε∞ = 0.278 of exact exchange, by the film's calculated ε∞, and HISS is a double range-separated hybrid. An even number of electrons was relaxed without spin, and then tested for a lower magnetic state in r²SCAN, but in the hybrids only at saddles with a narrow gap. \"HSE06, relaxed\" is no single point, but has each structure converged again in HSE06. At each charge DFT relaxed starting structures about the site, and for a full shell that stayed there a learned potential proposed more. The lowest form at the site was taken, which needn't be the lowest in the cell. Where hops were searched, it then settled, step by step, into any lower minimum that it reaches with its electrons kept, either over less than 0.2 eV or, if that minimum is no hop away, by a way no higher than its lowest hop. Values are for the settled form unless they say otherwise. Only intact H₂ was searched, and a split pair may lie lower. Its turning is treated as a harmonic vibration, which is crude in a wide void. A hop moves an O or H by over 1.5 Å to another site, or changes what an H is bonded to. It keeps any trapped electrons at every minimum and saddle on its way, and in r²SCAN has a barrier back of at least 0.15 eV. Its barrier is r²SCAN's highest saddle over the start, with no zero-point energy or correction for images. Where it has several, those within 0.1 eV of that one were tested too, and some lower ones, as where its prefactor is large. Its rate adds the waiting time over any of them that lengthens the wait by a quarter or more in some method. An untested one may still be the slowest. A rate is along that one way, and counts no time in any minimum but the start. A hop's end may fall further. A single hop may be undone, so these aren't the activation energies of diffusion. Climbing-image nudged elastic bands (NEBs) ran towards the likeliest neighbouring minima. A saddle was sought at each hump, and any that converged was relaxed down both sides, until saddles, or NEBs with no hump, joined the two ends, or a few rounds had run. The lowest hops found are given, with each sort of end in turn. Rates are from harmonic transition-state theory with quantum modes and no thermal expansion, times Skodje and Truhlar's tunnelling factor for a parabolic barrier. A prefactor is one saddle's rate divided by exp(−barrier/kT), so it includes the zero-point energy, which the barrier leaves out. Every method's rate has r²SCAN's prefactor, in which any other mode within 15 cm⁻¹ of zero counts as 15. The modes are the whole cell's, at the lower cutoff. Structures and charges are r²SCAN's. In, Ga and Zn count as bonded to O within 2.65, 2.35 and 2.5 Å, and to H within 2.45, 2.2 and 2.25. A bond to O is broken or made if it passes that by 0.15 Å on both sides. Coordinates are in Å from the O, the vacant site, the H or the middle of two H.", "film's_making": "The film is modelled by 8 cubic, periodic and stoichiometric cells of 168 atoms, with no surface and no hydrogen of their own. A learned potential cooled each from a melt, at 10 K/ps from 1,900 to 700 K, at no pressure. r²SCAN relaxed the cells to zero pressure, though a cube keeps a shear stress of about 1 GPa, and aged them: it put a vacancy (neutral, and +2) or a proton at each O, or a hydride beside each metal atom, relaxed, undid that and relaxed again, and kept any form that was over 0.04 eV lower with no O–O or metal–metal bond. A wider search can still find lower ones. A sputtered or ALD film isn't made so, and its structure may differ.", "known_errors": "At 34 sites r²SCAN's search was repeated with twice the effort and another seed. Of their 50 lowest barriers, 37 stayed within 0.05 eV. The rest moved by a median of 24%, and three several-fold, mostly as the defect began in another form. At the full cutoff and with opposite finite differences, 12 hops' r²SCAN prefactors moved by 0.08 of a decade (root mean square; 20%), but the harmonic approximation itself wasn't tested. Converged again in cells eight times as large, in r²SCAN at the lower cutoff, 61 barriers moved by 0.10 eV (root mean square; 12% of their mean), and most where the defect rearranges the film widely. Nine more had saddles whose filled level lay over r²SCAN's conduction edge or within 0.3 eV of it, and at least four of those ionised. Even with their electrons kept at the defect, the nine fell by 25% on average (17% in HSE06 at those structures), and two by over 75%. At the same structures, 31 r²SCAN barriers differed in VASP by 0.05 eV (root mean square; 6%). Against the RPA at the same structures, 36 barriers of defects with H were on average 12% lower in r²SCAN, and 7 to 8% in HSE06 and DD-PBE0, while HISS's scattered by 12%. For 24 of bare vacancies, the root mean square difference was 5% in HSE06 and DD-PBE0, 10% in r²SCAN and 14% in HISS.", "lab_check": "We found no measured barrier or rate that is known to be this defect's, so these values are unchecked. Models of films' anneals and transistors' drift that were built on like calculations have missed their tests against measurements.", "cell": {"atoms": "In28 Ga28 Zn14 O98", "side_Å": 13.03, "film's_density_g/cm³": 5.88}, "site": "cell 6, site 114, an O that was chosen beside its cell's widest void, but its defect then led to a lower form of the cell, in which it needn't be a typical one", "charges": [{"charge": "0", "start": {"hydrogen_is": "H₂", "hydrogen": [{"nearest_O_Å": 2.793, "other_H_Å": 0.752, "Bader_charge_e": -0.05}, {"nearest_O_Å": 2.571, "other_H_Å": 0.752, "Bader_charge_e": 0.04}]}, "search": "99 relaxations at neighbouring places, 51 NEBs and 62 saddles", "hops": [{"hop": "from H₂ to one H on metal and a hydroxyl", "saddles_on_the_way": 1, "H_moves_Å": [0.94, 1.76], "film's_change": {"furthest_move": "O by 0.62 Å", "move_over_0.5_Å": "1 O and 1 In"}, "saddle": {"its_unstable_mode_moves_most": "H", "hydrogen": [{"nearest_O_Å": 2.283, "its_metals": "In at 2.13 Å (5 O)", "other_H_Å": 0.977, "Bader_charge_e": -0.4}, {"nearest_O_Å": 1.316, "next_O_Å": 2.77, "between_those_O_Å": 3.1, "nearest_O's_metals": "Ga at 1.92 Å (5 O), Zn at 2.04 Å (4 O), In at 2.30 Å (6 O)", "other_H_Å": 0.977, "Bader_charge_e": 0.38}], "atoms_within_3.5_Å_of_the_moving_H_xyz": "H 0.00 0.00 0.00; H -0.56 -0.71 -0.36; O 0.88 0.94 0.27; Ga 1.65 0.84 -1.48; O 1.58 -0.98 -2.06; In -0.08 -2.30 -1.72; O -2.34 0.12 1.72; Zn 2.66 0.46 1.13; O 0.29 1.29 -2.67; Zn -2.11 1.86 1.03; In 0.89 3.04 1.23; O 0.53 -3.41 -0.11", "imaginary_wavenumber_cm⁻¹": 948}, "end": {"hydrogen_is": "one H on metal and a hydroxyl", "hydrogen": [{"nearest_O_Å": 2.772, "its_metals": "In at 1.84 Å (5 O)", "other_H_Å": 2.387, "Bader_charge_e": -0.45}, {"nearest_O_Å": 0.971, "next_O_Å": 2.65, "between_those_O_Å": 3.52, "nearest_O's_metals": "Ga at 1.97 Å (5 O), Zn at 2.14 Å (4 O), In at 2.31 Å (6 O)", "other_H_Å": 2.387, "Bader_charge_e": 0.61}]}, "end_over_the_start_eV": {"r²SCAN": -0.21, "HSE06": -0.17, "DD-PBE0": -0.15, "HISS": -0.02}, "barrier_eV": {"r²SCAN": 0.47, "HSE06": 0.54, "DD-PBE0": 0.57, "HISS": 0.69, "HSE06, relaxed": 0.55}, "barrier's_range_across_methods": {"eV": 0.22, "percent_of_their_mean": 40}, "zero-point_change_eV": -0.07, "rates": {"100 °C": {"prefactor_THz": 70.0, "log10_of_the_rate_per_second": {"r²SCAN": 7.5, "HSE06": 6.5, "DD-PBE0": 6.1, "HISS": 4.5, "HSE06, relaxed": 6.4}, "range_in_decades": 3.0, "H's_rate_over_D's": 3.5}, "250 °C": {"prefactor_THz": 23.0, "log10_of_the_rate_per_second": {"r²SCAN": 8.8, "HSE06": 8.1, "DD-PBE0": 7.9, "HISS": 6.7, "HSE06, relaxed": 8.1}, "range_in_decades": 2.2, "H's_rate_over_D's": 2.7}, "400 °C": {"prefactor_THz": 13.0, "log10_of_the_rate_per_second": {"r²SCAN": 9.6, "HSE06": 9.0, "DD-PBE0": 8.8, "HISS": 7.9, "HSE06, relaxed": 9.0}, "range_in_decades": 1.7, "H's_rate_over_D's": 2.3}}, "notes": ["At the end, relaxing in HSE06 led to another structure, with a move of 0.6 Å, so that has no value."]}, {"hop": "from H₂ to one H on metal and a hydroxyl", "saddles_on_the_way": 3, "H_moves_Å": [2.8, 2.76], "film's_change": {"furthest_move": "O by 0.72 Å", "move_over_0.5_Å": "1 O", "bonds_broken": "1 In–O and 2 Zn–O", "bonds_made": "1 In–O, 1 Ga–O and 1 Zn–O"}, "saddle": {"its_unstable_mode_moves_most": "H", "hydrogen": [{"nearest_O_Å": 1.326, "next_O_Å": 2.93, "between_those_O_Å": 3.16, "nearest_O's_metals": "Ga at 1.93 Å (5 O), Zn at 2.06 Å (4 O), In at 2.21 Å (6 O)", "its_metals": "Zn at 2.01 Å (3 O)", "other_H_Å": 0.938, "Bader_charge_e": 0.36}, {"nearest_O_Å": 2.259, "its_metals": "Zn at 1.75 Å (3 O)", "other_H_Å": 0.938, "Bader_charge_e": -0.35}], "atoms_within_3.5_Å_of_the_moving_H_xyz": "H 0.00 0.00 0.00; H 0.40 -0.72 0.45; O -0.42 1.01 -0.75; Zn 1.99 -0.02 0.28; Ga 0.64 0.59 -2.32; Zn -2.38 1.39 -0.22; In 0.14 2.85 0.35; O 0.33 1.92 2.18; O 2.45 0.29 -1.64; O 2.40 2.07 0.35; O 0.63 -1.31 -2.84; O -3.17 -0.14 0.67; O 2.63 -0.15 2.06", "imaginary_wavenumber_cm⁻¹": 728}, "end": {"hydrogen_is": "one H on metal and a hydroxyl", "hydrogen": [{"nearest_O_Å": 1.002, "next_O_Å": 2.86, "between_those_O_Å": 3.15, "nearest_O's_metals": "Ga at 2.01 Å (5 O), Zn at 2.15 Å (4 O), In at 2.30 Å (6 O)", "other_H_Å": 1.452, "Bader_charge_e": 0.57}, {"nearest_O_Å": 2.403, "its_metals": "Zn at 1.59 Å (3 O)", "other_H_Å": 1.452, "Bader_charge_e": -0.42}]}, "end_over_the_start_eV": {"r²SCAN": 0.4, "HSE06": 0.39, "DD-PBE0": 0.41, "HISS": 0.52, "HSE06, relaxed": 0.38}, "barrier_eV": {"r²SCAN": 0.63, "HSE06": 0.66, "DD-PBE0": 0.69, "HISS": 0.82, "HSE06, relaxed": 0.65}, "barrier's_range_across_methods": {"eV": 0.19, "percent_of_their_mean": 27}, "zero-point_change_eV": -0.03, "rates": {"100 °C": {"prefactor_THz": 18.0, "log10_of_the_rate_per_second": {"r²SCAN": 4.7, "HSE06": 4.3, "DD-PBE0": 3.9, "HISS": 2.1, "HSE06, relaxed": 4.5}, "range_in_decades": 2.5, "H's_rate_over_D's": 2.1}, "250 °C": {"prefactor_THz": 9.7, "log10_of_the_rate_per_second": {"r²SCAN": 6.9, "HSE06": 6.6, "DD-PBE0": 6.3, "HISS": 5.1, "HSE06, relaxed": 6.7}, "range_in_decades": 1.8, "H's_rate_over_D's": 2.0}, "400 °C": {"prefactor_THz": 6.7, "log10_of_the_rate_per_second": {"r²SCAN": 8.1, "HSE06": 7.9, "DD-PBE0": 7.6, "HISS": 6.7, "HSE06, relaxed": 8.0}, "range_in_decades": 1.4, "H's_rate_over_D's": 1.9}}}, {"hop": "H₂ moves to another place", "saddles_on_the_way": 4, "H_moves_Å": [7.51, 6.16], "film's_change": {"furthest_move": "Zn by 0.74 Å", "move_over_0.5_Å": "1 Zn", "bonds_broken": "1 Zn–O", "bonds_made": "1 In–O and 1 Zn–O"}, "saddle": {"its_unstable_mode_moves_most": "H", "hydrogen": [{"nearest_O_Å": 2.219, "its_metals": "In at 2.44 Å (5 O)", "other_H_Å": 0.755, "Bader_charge_e": -0.02}, {"nearest_O_Å": 1.976, "its_metals": "In at 2.39 Å (5 O)", "other_H_Å": 0.755, "Bader_charge_e": 0.01}], "atoms_within_3.5_Å_of_the_moving_H_xyz": "H 0.00 0.00 0.00; H -0.21 0.27 -0.67; O -1.21 -0.01 1.86; Zn -2.25 0.77 0.54; In 0.42 -1.89 -1.48; O -0.54 -2.42 0.25; O 2.04 -0.54 -1.42; O -0.93 2.46 0.15; Zn 2.25 1.27 -0.87; O -0.87 1.10 -2.34; In -0.14 -1.73 2.22; O 1.93 1.88 0.87; Ga 0.40 2.76 1.42; O 1.78 -1.19 2.54; Ga -0.46 2.89 -1.63", "imaginary_wavenumber_cm⁻¹": 68}, "end": {"hydrogen_is": "H₂", "hydrogen": [{"nearest_O_Å": 1.976, "its_metals": "In at 2.45 Å (5 O)", "other_H_Å": 0.751, "Bader_charge_e": 0.09}, {"nearest_O_Å": 2.428, "other_H_Å": 0.751, "Bader_charge_e": -0.12}]}, "end_over_the_start_eV": {"r²SCAN": 0.59, "HSE06": 0.61, "DD-PBE0": 0.63, "HISS": 0.69, "HSE06, relaxed": 0.6}, "barrier_eV": {"r²SCAN": 0.78, "HSE06": 0.73, "DD-PBE0": 0.73, "HISS": 0.69}, "barrier's_range_across_methods": {"eV": 0.09, "percent_of_their_mean": 13}, "zero-point_change_eV": 0.09, "rates": {"100 °C": {"prefactor_THz": 0.044, "log10_of_the_rate_per_second": {"r²SCAN": 0.0, "HSE06": 0.8, "DD-PBE0": 0.8, "HISS": 1.3}, "range_in_decades": 1.3, "H's_rate_over_D's": 0.9}, "250 °C": {"prefactor_THz": 0.065, "log10_of_the_rate_per_second": {"r²SCAN": 3.3, "HSE06": 3.8, "DD-PBE0": 3.8, "HISS": 4.2}, "range_in_decades": 0.9, "H's_rate_over_D's": 1.0}, "400 °C": {"prefactor_THz": 0.077, "log10_of_the_rate_per_second": {"r²SCAN": 5.0, "HSE06": 5.4, "DD-PBE0": 5.5, "HISS": 5.7}, "range_in_decades": 0.7, "H's_rate_over_D's": 1.0}}, "notes": ["At the saddle, a run in relaxed HSE06 failed.", "In HISS there is little or no barrier back, so the end wouldn't last."]}], "notes": ["It also shifts to and from a neighbouring place, over less than 0.2 eV and with too low a barrier back to count as a hop."]}], "note_on_the_runs": "A run of rough relaxations has up to four, with the time of all and the steps of the longest.", "run_times": ["rough r²SCAN relaxations of a search, in our DFT code, 72 runs (170 atoms): 87 to 974 s each on 8 vCPUs (AMD EPYC).", "rough r²SCAN bands, with their saddles and descents, in our DFT code, 224 runs (170 atoms): 92 to 3,526 s each on 8 vCPUs (AMD EPYC, Intel Xeon).", "rough r²SCAN relaxations of a search, in our DFT code, 27 runs (170 atoms): 123 to 1,379 s each on 4 vCPUs (AMD EPYC, Intel Xeon).", "rough r²SCAN bands, with their saddles and descents, in our DFT code, 24 runs (170 atoms): 242 to 13,155 s each on 4 vCPUs (AMD EPYC, Intel Xeon).", "r²SCAN saddle search and single point, in our DFT code, 3 runs (170 atoms): 307 to 336 s each on 8 vCPUs (AMD EPYC, Intel Xeon).", "single points in HSE06, DD-PBE0, HISS, with the search for lower states, in our DFT code, 6 runs (170 atoms): 41 to 70 s each on one H100.", "HSE06 saddle search and single point, in our DFT code, 2 runs (170 atoms): 44 to 51 s each on one H100.", "r²SCAN relaxation and single point, in our DFT code, 3 runs (170 atoms): 269 to 409 s each on 8 vCPUs (AMD EPYC, Intel Xeon).", "HSE06 relaxation and single point, in our DFT code, 3 runs (170 atoms): 31 to 40 s each on one H100.", "the whole cell's rough r²SCAN force constants, by finite differences, in our DFT code, 5 runs (170 atoms): 188 to 226 s each on one H100.", "single points in r²SCAN, HSE06, DD-PBE0, HISS, with the search for lower states, in our DFT code, 2 runs (170 atoms): 41 to 57 s each on one H100."]}